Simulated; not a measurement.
{"formula": "NbVW", "space_group": "Imma", "property": "plasma frequency and Fermi velocity", "method": {"name": "r²SCAN", "program": "The DFT code and BoltzTraP2 26.3.1", "known_error": "In our tests on 28 metals, its plasma frequencies missed the measured ones by 13% in the median and were mostly too high, most of all in the magnets Fe and FeSn, at 1.7 and 2.6 times the measured."}, "notes": ["BoltzTraP2 interpolated the bands from 343 irreducible k-points. The sums over the Fermi surface are at 300 K, without spin–orbit coupling. The plasma frequency is Drude's, unscreened. All electrons are taken to have one mean free path λ, which isn't calculated. Correlations that make electrons heavier are left out."], "values": {"plasma_frequency_eV": 4.3, "rms_fermi_velocity_1e5_m_per_s": 5.04, "resistivity_times_mean_free_path_1e-16_ohm_m2": 14.9, "lowest_plasma_frequency_eV": 4.02, "highest_plasma_frequency_eV": 4.58, "resistivity_times_mean_free_path_along_best_axis_1e-16_ohm_m2": 14.1, "resistivity_times_mean_free_path_along_worst_axis_1e-16_ohm_m2": 15.4}, "structure": {"cell": {"a": 5.127, "b": 5.215, "c": 7.292}, "sites": [["Nb", "4e", 0, 0.25, 0.625], ["V", "4c", 0.25, 0.25, 0.25], ["W", "4a", 0, 0, 0]], "relaxed_in": "r²SCAN", "starting_structure": "a guess, made by putting other elements into another crystal's structure, and relaxing or resizing it with learned potentials"}, "ground_state": {"method": "r²SCAN", "program": "dft", "energy_above_hull_meV_per_atom": 13, "magnetic_order": "none"}, "notes_on_the_results": {"notes": ["The plasma frequency is 4.58 eV along b, 4.28 along c and 4.02 along a, with a root mean square of 4.30. On their own k-mesh, these sums have 0.45 states per eV and atom at the Fermi level.", "The resistivity times λ is 14.1 × 10⁻¹⁶ Ω m² along b, 15.3 along a and 15.4 along c, with a harmonic mean of 14.9."]}, "run_times": {"this_property": ["r²SCAN single point with band energies (6 atoms, 8×8×8 k-mesh, bands at 125 k-points): 20 s on 4 vCPUs (Intel Xeon).", "r²SCAN single point with band energies, 2 runs (6 atoms, 8×8×8 k-mesh): 7 s (bands at 343 k-points) and 8 s (bands at 320 k-points) on 16 vCPUs (AMD EPYC).", "BoltzTraP2, band interpolation and Boltzmann transport, 2 runs (6 atoms): 8 s (4 bands, 125 irreducible k-points) and 9 s (5 bands, 343 irreducible k-points) on 4 vCPUs (AMD EPYC).", "Together these used 6.5 vCPU-minutes."]}}